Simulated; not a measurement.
{"material": "Fm-3m Mg₂Sn(111) on Pnma SrCaGe(001)", "family": "junctions of semiconductors and insulators", "design": {"substrate": "SrCaGe", "film": "Mg2Sn", "fit": 1}, "method": "One abrupt interface between two stoichiometric slabs in vacuum, at 0 K, with the film strained to the substrate. Indices are on the axes of each space group's standard setting. Each crystal was relaxed beforehand in r²SCAN+rVV10 in VASP. The learned potential PET-MAD ranked its faces and endings, and with D3 chose the arrangement, and but for magnetic metals and some other magnets set the film's thinning and inner displacements and each slab's far face, which DFT holds as they are. r²SCAN+rVV10 in our DFT code (PAW, 480 eV, dipole correction) relaxed up to 6 Å on each side of the interface, and the same atoms of each slab alone, for up to three pairs of endings. The values are those of the pair with the highest work of separation less the cost of its two cuts, which is the potential's less what the bare slabs gain in DFT. Band edges are those of the unstrained bulk crystals in HSE06, plus any spin–orbit shift from r²SCAN in VASP, lined up by the atoms' potentials in each slab's middle, and followed to the interface along any field there.", "check_against_measurements": {"summary": "The valence offsets were compared with published measurements on 103 pairs, whatever face was measured, and the conduction offsets on 40, many of them derived from measured gaps. They were 0.91 and 0.93 eV off (root mean square). Half of the valence offsets were within 0.38 eV, but 19 missed by over 1 eV, and the worst by 3.9 eV. Sorted afterwards, those with a face that is said to be made neutral by a partly filled plane, or with a warning of a field, did no better than predicting no change, and those with a gap of over 6 eV were about 1.2 eV off. The work and the dipole are unchecked. About a fifth of the library was added after this comparison: most of its magnets, ordered alloys and semimetals, every crystal of over 24 atoms, and those with Pr, Nd or a noble gas.", "properties": {"valence offset": {"bar": "missed, with a mean error in a change of 0.92 eV, against a bar of 0.35 and 1.76 for predicting no change", "least_change_taken_as_resolved": "0.95 eV"}, "conduction offset": {"bar": "missed, with a mean error in a change of 0.70 eV, against a bar of 0.35 and 1.42 for predicting no change", "least_change_taken_as_resolved": "0.95 eV"}}}, "known_limit": "Our DFT code often warns that a k-mesh, which is shifted off Γ, lacks the crystal's symmetry. For 107 bulk crystals with that warning, the HSE06 gaps were within 0.1 eV of VASP's. Its effect on the slabs is untested.", "warnings": ["Nothing tests how far the two crystals would react in time, or whether this interface could be grown. Other faces, endings or oxygen contents can give very different values."], "caution": "Some of these results are doubtful; see the notes after them.", "substrate": {"formula": "SrCaGe", "space_group": "Pnma", "lattice_lengths_A": [8.089, 4.923, 9.116], "face": "(001)", "cells_in_the_ending": 1, "outer_planes_before_relaxing": "Sr, CaGe at 0.8 Å, CaGe at 2.5 Å", "on_the_relaxed_bare_face": "each element's outermost atom lies at a depth of 0.0 Å for Sr, 0.8 Å for Ca and 0.8 Å for Ge", "hse06_gap_eV": 0.86, "r2scan_rvv10_gap_without_spin_orbit_coupling_eV": 0.73, "spin_orbit_coupling_included": true, "bare_ionisation_energy_eV": 2.68, "bare_electron_affinity_eV": 1.83}, "film": {"formula": "Mg2Sn", "space_group": "Fm-3m", "lattice_lengths_A": [6.737, 6.737, 6.737], "face": "(111)", "cells_in_the_ending": 1, "outer_planes_before_relaxing": "Mg, Sn at 1.0 Å, Mg at 1.9 Å", "on_the_relaxed_bare_face": "each element's outermost atom lies at a depth of 0.0 Å for Mg and 0.6 Å for Sn", "note": "The lattice lengths are the unstrained crystal's, and the bare levels the strained film's.", "hse06_gap_eV": 0.04, "r2scan_rvv10_gap_without_spin_orbit_coupling_eV": 0.2, "spin_orbit_coupling_included": true, "bare_ionisation_energy_eV": 3.25, "bare_electron_affinity_eV": 3.21}, "fit": "2 cells of Mg₂Sn(111) on 1 of SrCaGe(001), with [10-1] along [010], in 39.8 Å² and 66 atoms; the film is strained by +3.3% and −2.0% in the plane and −0.1% along its normal", "values": {"valence_offset_eV": 0.19, "conduction_offset_eV": -0.62, "work_of_separation_J_per_m2": 1.15, "shortest_distance_across_A": 2.58, "interface_dipole_eV": 0.76, "alignment": "straddling (type I), with the lower conduction edge in Mg₂Sn and the higher valence edge in Mg₂Sn"}, "standard_errors": {}, "definitions": {"valence_offset_eV": "The film's valence edge less the substrate's.", "conduction_offset_eV": "The film's conduction edge less the substrate's.", "work_of_separation_J_per_m2": "The energy to part the interface into two relaxed slabs, with the film still strained.", "shortest_distance_across_A": "The shortest distance between an atom of the substrate and one of the film.", "interface_dipole_eV": "How far joining raises the film's levels against the substrate's, from where a common vacuum level puts them."}, "search": ["the learned potential PET-MAD, with D3's dispersion, relaxed 32 placings, and has a work of separation of 1.22 J/m² for this one", "SrCaGe ends, before relaxing and in one cell of its face, in Sr, CaGe at 0.8 Å, CaGe at 2.5 Å", "Mg₂Sn ends, before relaxing and in one cell of its face, in Mg, Sn at 1.0 Å, Mg at 1.9 Å"], "other_endings": [], "bonding": "shortest distance across 2.58 Å (Mg–Ge, the film's atom first); contacts within 1.17 times their covalent radii and 0.7 Å of both atoms' shortest: Mg–Ge 2.5 per nm² at 2.58 Å, Mg–Sr 5.0 per nm² at 3.50–3.80 Å, Sn–Sr 5.0 per nm² at 3.75 Å", "structure": {"cell_A": [[4.923, 0.0, 0.0], [0.0, 8.089, 0.0], [0.0, 0.0, 57.6]], "symbols": "Sr Ge Ca Ca Ge Sr Sr Ge Ca Ca Ge Sr Sr Ge Ca Ca Ge Sr Sr Ge Ca Ca Ge Sr Sr Ge Ca Ca Ge Sr Mg Sn Mg Mg Sn Mg Mg Sn Mg Mg Sn Mg Mg Sn Mg Mg Sn Mg Mg Sn Mg Mg Sn Mg Mg Sn Mg Mg Sn Mg Mg Sn Mg Mg Sn Mg", "substrate_atoms": 30, "positions_from_the_learned_potential_A": [[3.69, 3.72, 6.65], [1.23, 1.97, 7.48], [1.23, 7.1, 7.46], [3.69, 1.13, 8.95], [3.69, 6.14, 9.08], [1.23, 3.94, 9.88], [1.23, 7.97, 11.15], [3.69, 2.16, 11.84], [3.69, 5.24, 12.13], [1.23, 2.85, 13.48], [1.23, 5.93, 13.77], [3.69, 0.17, 14.44], [3.69, 4.22, 15.73], [1.23, 1.89, 16.4], [1.23, 6.89, 16.69], [3.69, 1.19, 18.04], [3.69, 6.2, 18.33], [1.23, 3.87, 18.99], [1.23, 7.91, 20.29], [3.69, 2.16, 20.95], [3.69, 5.24, 21.24], [1.23, 2.85, 22.6], [1.23, 5.93, 22.89], [3.69, 0.14, 23.62], [3.7, 4.1, 24.8], [1.23, 1.93, 25.6], [1.23, 6.99, 25.78], [3.69, 1.09, 27.37], [3.69, 6.11, 27.06], [1.23, 4.26, 28.06], [1.22, 6.9, 50.95], [3.68, 5.58, 50.32], [1.23, 4.23, 49.23], [3.69, 5.56, 47.35], [1.23, 4.23, 46.35], [1.23, 6.95, 45.38], [1.23, 4.22, 43.43], [1.23, 6.93, 42.46], [3.69, 5.6, 41.49], [1.23, 6.91, 39.55], [3.69, 5.58, 38.58], [1.23, 4.25, 37.61], [3.69, 5.56, 35.66], [1.23, 4.23, 34.69], [1.23, 6.96, 33.76], [1.23, 4.26, 31.82], [1.22, 6.92, 30.89], [3.69, 6.08, 29.63], [3.69, 2.85, 50.95], [1.22, 1.53, 50.32], [3.69, 0.19, 49.23], [1.23, 1.51, 47.35], [3.69, 0.19, 46.35], [3.69, 2.9, 45.38], [3.69, 0.17, 43.43], [3.69, 2.89, 42.46], [1.23, 1.55, 41.49], [3.69, 2.87, 39.55], [1.23, 1.54, 38.58], [3.69, 0.21, 37.61], [1.23, 1.52, 35.66], [3.69, 0.19, 34.69], [3.7, 2.9, 33.64], [3.69, 0.21, 31.84], [3.69, 2.99, 30.51], [1.23, 1.48, 30.2]], "relaxed_positions_A": [[3.69, 3.72, 6.65], [1.23, 1.97, 7.48], [1.23, 7.1, 7.46], [3.69, 1.13, 8.95], [3.69, 6.14, 9.08], [1.23, 3.94, 9.88], [1.23, 7.97, 11.15], [3.69, 2.16, 11.84], [3.69, 5.24, 12.13], [1.23, 2.85, 13.48], [1.23, 5.93, 13.77], [3.69, 0.17, 14.44], [3.69, 4.22, 15.73], [1.23, 1.89, 16.4], [1.23, 6.89, 16.69], [3.69, 1.19, 18.04], [3.69, 6.2, 18.33], [1.23, 3.87, 18.99], [1.23, 7.91, 20.29], [3.69, 2.16, 20.95], [3.69, 5.24, 21.24], [1.23, 2.85, 22.6], [1.23, 5.93, 22.89], [3.69, 0.13, 23.59], [3.69, 4.12, 24.78], [1.23, 1.93, 25.64], [1.23, 6.99, 25.75], [3.69, 1.07, 27.36], [3.69, 6.12, 27.06], [1.23, 4.26, 28.0], [1.23, 6.91, 50.97], [3.69, 5.59, 50.34], [1.23, 4.24, 49.25], [3.69, 5.57, 47.37], [1.23, 4.25, 46.37], [1.23, 6.96, 45.4], [1.23, 4.23, 43.45], [1.23, 6.94, 42.48], [3.69, 5.61, 41.51], [1.23, 6.93, 39.57], [3.69, 5.6, 38.6], [1.23, 4.26, 37.63], [3.69, 5.58, 35.68], [1.23, 4.25, 34.71], [1.23, 6.98, 33.76], [1.23, 4.29, 31.8], [1.23, 6.95, 30.89], [3.69, 6.07, 29.63], [3.69, 2.87, 50.97], [1.23, 1.54, 50.34], [3.7, 0.2, 49.25], [1.23, 1.53, 47.37], [3.69, 0.2, 46.37], [3.69, 2.92, 45.4], [3.69, 0.19, 43.45], [3.69, 2.9, 42.48], [1.23, 1.57, 41.51], [3.69, 2.88, 39.57], [1.23, 1.55, 38.6], [3.69, 0.22, 37.63], [1.23, 1.53, 35.68], [3.69, 0.2, 34.71], [3.69, 2.92, 33.64], [3.69, 0.22, 31.84], [3.69, 3.0, 30.53], [1.23, 1.49, 30.14]], "largest_force_eV_per_A": 0.057}, "notes_on_the_results": {"warnings": ["r²SCAN all but closes Mg₂Sn's gap, so its edges are less sure."]}, "run_times": ["structure search with the learned potential PET-MAD and D3 (66 atoms): 132 s on 16 vCPUs (AMD EPYC).", "r²SCAN+rVV10 potentials and edges of a bulk crystal in our DFT code, 2 runs (3 to 12 atoms): 4 to 16 s each on 16 vCPUs (AMD EPYC).", "HSE06 band edges of a bulk crystal in our DFT code, 2 runs (3 to 12 atoms): 6 to 9 s each on 16 vCPUs (AMD EPYC).", "r²SCAN+rVV10 relaxation of a slab in our DFT code, 3 runs (30 to 66 atoms): 29 to 415 s each on 16 vCPUs (AMD EPYC, Intel Xeon).", "r²SCAN+rVV10 single point of a slab in our DFT code, 3 runs (30 to 66 atoms): 35 to 307 s each on 16 vCPUs (AMD EPYC, Intel Xeon)."]}